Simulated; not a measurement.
{"material": "Fd-3m MgSc₂S₄(110) on Pca2₁ ZrO₂(110)", "family": "junctions of semiconductors and insulators", "design": {"substrate": "ZrO2 Pca2_1", "film": "MgSc2S4", "fit": 1}, "method": "One abrupt interface between two stoichiometric slabs in vacuum, at 0 K, with the film strained to the substrate. Indices are on the axes of each space group's standard setting. Each crystal was relaxed beforehand in r²SCAN+rVV10 in VASP. The learned potential PET-MAD ranked its faces and endings, and with D3 chose the arrangement, and but for magnetic metals and some other magnets set the film's thinning and inner displacements and each slab's far face, which DFT holds as they are. r²SCAN+rVV10 in our DFT code (PAW, 480 eV, dipole correction) relaxed up to 6 Å on each side of the interface, and the same atoms of each slab alone, for up to three pairs of endings. The values are those of the pair with the highest work of separation less the cost of its two cuts, which is the potential's less what the bare slabs gain in DFT. Band edges are those of the unstrained bulk crystals in HSE06, plus any spin–orbit shift from r²SCAN in VASP, lined up by the atoms' potentials in each slab's middle, and followed to the interface along any field there.", "check_against_measurements": {"summary": "The valence offsets were compared with published measurements on 103 pairs, whatever face was measured, and the conduction offsets on 40, many of them derived from measured gaps. They were 0.91 and 0.93 eV off (root mean square). Half of the valence offsets were within 0.38 eV, but 19 missed by over 1 eV, and the worst by 3.9 eV. Sorted afterwards, those with a face that is said to be made neutral by a partly filled plane, or with a warning of a field, did no better than predicting no change, and those with a gap of over 6 eV were about 1.2 eV off. The work and the dipole are unchecked. About a fifth of the library was added after this comparison: most of its magnets, ordered alloys and semimetals, every crystal of over 24 atoms, and those with Pr, Nd or a noble gas.", "properties": {"valence offset": {"bar": "missed, with a mean error in a change of 0.92 eV, against a bar of 0.35 and 1.76 for predicting no change", "least_change_taken_as_resolved": "0.95 eV"}, "conduction offset": {"bar": "missed, with a mean error in a change of 0.70 eV, against a bar of 0.35 and 1.42 for predicting no change", "least_change_taken_as_resolved": "0.95 eV"}}}, "known_limit": "Our DFT code often warns that a k-mesh, which is shifted off Γ, lacks the crystal's symmetry. For 107 bulk crystals with that warning, the HSE06 gaps were within 0.1 eV of VASP's. Its effect on the slabs is untested.", "warnings": ["Nothing tests how far the two crystals would react in time, or whether this interface could be grown. Other faces, endings or oxygen contents can give very different values."], "caution": "Some of these results are doubtful; see the notes after them.", "substrate": {"formula": "ZrO2", "space_group": "Pca2_1", "lattice_lengths_A": [5.272, 5.064, 5.085], "face": "(110)", "cells_in_the_ending": 1, "outer_planes_before_relaxing": "O, Zr₂O at 0.6 Å, O₂ at 0.9 Å, ZrO₃ at 2.4 Å", "on_the_relaxed_bare_face": "each element's outermost atom lies at a depth of 0.0 Å for O and 0.8 Å for Zr", "hse06_gap_eV": 5.5, "r2scan_rvv10_gap_without_spin_orbit_coupling_eV": 4.39, "spin_orbit_coupling_included": true, "bare_ionisation_energy_eV": 7.05, "bare_electron_affinity_eV": 1.55}, "film": {"formula": "MgSc2S4", "space_group": "Fd-3m", "lattice_lengths_A": [10.634, 10.634, 10.634], "face": "(110)", "cells_in_the_ending": 1, "outer_planes_before_relaxing": "ScS₂, Mg₂Sc₂S₄ at 2.0 Å (the cut goes through a plane of Sc₂S₄, and leaves it partly filled, with ScS₂)", "on_the_relaxed_bare_face": "each element's outermost atom lies at a depth of 0.0 Å for S, 0.4 Å for Sc and 1.6 Å for Mg", "note": "The lattice lengths are the unstrained crystal's, and the bare levels the strained film's.", "hse06_gap_eV": 2.61, "r2scan_rvv10_gap_without_spin_orbit_coupling_eV": 1.96, "spin_orbit_coupling_included": false, "bare_ionisation_energy_eV": 6.31, "bare_electron_affinity_eV": 3.7}, "fit": "1 cell of MgSc₂S₄(110) on 2 of ZrO₂(110), with [1-10] along [1-10], in 74.3 Å² and 190 atoms; the film is strained by −2.8% and −4.4% in the plane and +3.5% along its normal", "values": {"valence_offset_eV": 2.33, "conduction_offset_eV": -0.56, "work_of_separation_J_per_m2": 1.34, "shortest_distance_across_A": 2.06, "interface_dipole_eV": 1.59, "alignment": "straddling (type I), with the lower conduction edge in MgSc₂S₄ and the higher valence edge in MgSc₂S₄"}, "standard_errors": {"work_of_separation_J_per_m2": 0.09, "valence_offset_eV": 0.11, "conduction_offset_eV": 0.11, "interface_dipole_eV": 0.06, "shortest_distance_across_A": 0.07}, "definitions": {"valence_offset_eV": "The film's valence edge less the substrate's.", "conduction_offset_eV": "The film's conduction edge less the substrate's.", "work_of_separation_J_per_m2": "The energy to part the interface into two relaxed slabs, with the film still strained.", "shortest_distance_across_A": "The shortest distance between an atom of the substrate and one of the film.", "interface_dipole_eV": "How far joining raises the film's levels against the substrate's, from where a common vacuum level puts them.", "standard_errors": "Rough allowances for tied endings, a field in a slab, charge in r²SCAN's bands or a semimetal's gap on the k-mesh. They aren't statistical, and leave out the method's own error."}, "search": ["the learned potential PET-MAD, with D3's dispersion, relaxed 32 placings of 2 pairs of endings, and has a work of separation of 1.42 J/m² for this one", "ZrO₂ ends, before relaxing and in one cell of its face, in O, Zr₂O at 0.6 Å, O₂ at 0.9 Å, ZrO₃ at 2.4 Å", "MgSc₂S₄ ends, before relaxing and in one cell of its face, in ScS₂, Mg₂Sc₂S₄ at 2.0 Å (the cut goes through a plane of Sc₂S₄, and leaves it partly filled, with ScS₂)"], "other_endings": ["in the same DFT with ZrO₂ ending in ZrO₃, Zr at 0.4 Å, O at 0.9 Å, O at 1.3 Å, which ranks 0.02 J/m² behind: valence offset +2.12 eV, conduction offset −0.78 eV, dipole +1.48 eV and work of separation 1.17 J/m², with a bare ionisation energy of 6.95 eV for ZrO₂ and Mg–O nearest across (its joined cell's furthest atom, of O, moved 2.34 Å; less sure, for a rearranged joined cell, a rearranged bare slab and the start of a reaction or of mixing)", "another pair of endings ties with the first, in this ranking or in the potential's alone, so its values could have come first"], "bonding": "shortest distance across 2.06 Å (Mg–O, the film's atom first); contacts within 1.17 times their covalent radii and 0.7 Å of both atoms' shortest: Mg–O 1.3 per nm² at 2.06 Å, Sc–O 5.4 per nm² at 2.12–2.26 Å, S–Zr 4.0 per nm² at 2.45–2.75 Å", "structure": {"cell_A": [[0.0, 7.31, 0.0], [-10.171, 0.0, 0.0], [0.0, 0.0, 51.84]], "symbols": "O Zr Zr O O O O O O Zr Zr O O Zr Zr O O O O O O Zr Zr O O Zr Zr O O O O O O Zr Zr O O Zr Zr O O O O O O Zr Zr O O Zr Zr O O O O O O Zr Zr O O Zr Zr O O O O O O Zr Zr O O Zr Zr O O O O O O Zr Zr O O Zr Zr O O O O O O Zr Zr O O Zr Zr O O O O O O Zr Zr O O Zr Zr O O O O O O Zr Zr O S Sc S Mg Mg Sc Sc S S S S S S Sc Sc S S Mg Mg Sc Sc S S S S S S Sc Sc S S Mg Mg Sc Sc S S S S S S Sc Sc S S Mg Mg Sc Sc S S S S S S Sc Sc S S Mg Mg Sc Sc S S S S S Sc S", "substrate_atoms": 120, "positions_from_the_learned_potential_A": [[-2.26, 5.51, 6.8], [-2.73, 3.63, 7.57], [-2.46, 7.28, 7.73], [-3.71, 1.67, 7.69], [-4.51, 4.38, 7.83], [-1.23, 1.58, 7.67], [-3.84, 6.84, 9.19], [-1.92, 4.06, 9.27], [-1.27, 6.77, 9.36], [-5.07, 1.34, 9.31], [-5.08, 5.06, 9.63], [-4.42, 3.09, 10.15], [-1.87, 1.62, 10.52], [-2.57, 6.98, 11.1], [-2.55, 3.38, 11.23], [-3.81, 5.25, 11.34], [-4.38, 0.7, 11.41], [-1.27, 5.1, 11.46], [-3.81, 3.08, 12.87], [-1.83, 0.18, 12.9], [-1.27, 2.94, 13.0], [-5.08, 4.8, 13.13], [-5.08, 1.26, 13.25], [-4.38, 6.6, 13.76], [-1.83, 5.1, 14.22], [-2.53, 3.13, 14.73], [-2.53, 6.9, 14.85], [-3.81, 1.45, 14.98], [-4.38, 4.2, 15.07], [-1.27, 1.31, 15.11], [-3.81, 6.58, 16.52], [-1.83, 3.69, 16.56], [-1.27, 6.45, 16.65], [-5.08, 0.99, 16.78], [-5.08, 4.77, 16.9], [-4.38, 2.8, 17.42], [-1.83, 1.3, 17.87], [-2.53, 6.64, 18.38], [-2.53, 3.1, 18.5], [-3.81, 4.95, 18.63], [-4.38, 0.4, 18.73], [-1.27, 4.82, 18.76], [-3.82, 2.83, 20.21], [-1.84, 7.22, 20.22], [-1.3, 2.62, 20.32], [-5.03, 4.5, 20.44], [-5.04, 1.02, 20.52], [-4.42, 6.34, 21.14], [-1.97, 4.81, 21.42], [-2.42, 2.95, 22.2], [-2.53, 6.67, 22.18], [-3.79, 1.25, 22.26], [-4.38, 3.9, 22.56], [-1.23, 1.05, 22.5], [-3.44, 6.8, 24.07], [-1.73, 3.61, 24.02], [-1.17, 6.04, 23.64], [-4.99, 0.7, 23.93], [-5.81, 4.26, 23.91], [-5.05, 2.4, 25.02], [-7.35, 5.51, 6.8], [-7.82, 3.63, 7.57], [-7.55, 7.28, 7.73], [-8.8, 1.67, 7.69], [-9.6, 4.38, 7.83], [-6.32, 1.58, 7.67], [-8.93, 6.84, 9.19], [-7.01, 4.06, 9.27], [-6.35, 6.77, 9.36], [-10.15, 1.34, 9.31], [-10.16, 5.06, 9.63], [-9.51, 3.09, 10.15], [-6.96, 1.62, 10.52], [-7.65, 6.98, 11.1], [-7.64, 3.38, 11.23], [-8.9, 5.25, 11.34], [-9.47, 0.7, 11.41], [-6.36, 5.1, 11.46], [-8.9, 3.08, 12.87], [-6.92, 0.18, 12.9], [-6.36, 2.94, 13.0], [-10.16, 4.8, 13.13], [-10.16, 1.26, 13.25], [-9.46, 6.6, 13.76], [-6.92, 5.1, 14.22], [-7.62, 3.13, 14.73], [-7.62, 6.9, 14.85], [-8.9, 1.45, 14.98], [-9.46, 4.2, 15.07], [-6.36, 1.31, 15.11], [-8.9, 6.58, 16.52], [-6.92, 3.69, 16.56], [-6.36, 6.45, 16.65], [-10.16, 0.99, 16.78], [-10.16, 4.77, 16.9], [-9.46, 2.8, 17.42], [-6.92, 1.3, 17.87], [-7.62, 6.64, 18.38], [-7.62, 3.1, 18.5], [-8.9, 4.95, 18.63], [-9.46, 0.4, 18.73], [-6.36, 4.82, 18.76], [-8.92, 2.76, 20.15], [-6.87, 7.19, 20.21], [-6.36, 2.67, 20.25], [-0.06, 4.51, 20.41], [-0.04, 0.93, 20.53], [-9.46, 6.25, 21.02], [-6.81, 4.67, 21.73], [-7.74, 2.74, 21.9], [-7.52, 6.61, 22.14], [-8.88, 1.02, 22.29], [-9.7, 3.68, 22.3], [-6.34, 1.19, 22.41], [-8.71, 6.0, 23.64], [-7.64, 3.35, 23.89], [-6.12, 6.3, 23.67], [-10.02, 0.2, 23.95], [-9.79, 3.92, 24.27], [-10.0, 1.93, 25.12], [-10.08, 5.26, 45.04], [-2.13, 5.23, 44.38], [-4.66, 5.23, 44.58], [-8.73, 5.23, 43.07], [-0.87, 1.57, 42.64], [-4.96, 3.54, 42.72], [-4.96, 6.91, 42.72], [-2.33, 7.03, 42.73], [-7.35, 7.2, 42.81], [-2.32, 3.42, 42.74], [-7.35, 3.26, 42.8], [-4.73, 5.22, 40.94], [-4.79, 1.57, 41.09], [-7.33, 1.57, 40.93], [-2.17, 5.22, 40.8], [-9.86, 5.22, 40.73], [-9.85, 1.57, 40.65], [-3.59, 1.56, 38.91], [-5.99, 5.23, 38.91], [-9.88, 7.05, 38.91], [-9.88, 3.4, 38.91], [-7.34, 3.26, 38.91], [-2.24, 3.53, 38.91], [-7.35, 7.19, 38.91], [-2.24, 6.91, 38.91], [-9.86, 1.57, 37.12], [-9.89, 5.23, 37.12], [-2.25, 5.22, 36.96], [-7.34, 1.57, 36.97], [-4.81, 1.57, 36.82], [-4.78, 5.22, 36.81], [-8.68, 5.22, 35.02], [-0.91, 1.57, 35.02], [-4.79, 3.4, 35.02], [-4.79, 7.05, 35.02], [-2.26, 6.92, 35.02], [-7.33, 7.19, 35.02], [-2.27, 3.54, 35.02], [-7.32, 3.25, 35.02], [-4.78, 5.22, 33.23], [-4.81, 1.57, 33.23], [-7.34, 1.57, 33.07], [-2.25, 5.22, 33.08], [-9.89, 5.23, 32.92], [-9.86, 1.57, 32.92], [-3.55, 1.58, 31.15], [-6.05, 5.24, 31.2], [-9.89, 7.07, 31.12], [-9.89, 3.39, 31.14], [-7.38, 3.26, 31.16], [-2.23, 3.56, 31.13], [-7.35, 7.23, 31.07], [-2.26, 6.89, 31.13], [-9.93, 1.56, 29.28], [-9.88, 5.23, 29.42], [-2.21, 5.21, 29.12], [-7.42, 1.7, 29.08], [-4.88, 1.64, 29.15], [-4.73, 4.95, 29.22], [-8.27, 5.49, 27.65], [-0.7, 1.68, 26.96], [-4.86, 3.08, 27.04], [-4.91, 6.88, 27.83], [-2.49, 7.16, 27.26], [-7.13, 0.18, 27.02], [-2.3, 3.51, 27.21], [-7.38, 3.37, 27.23], [-4.82, 5.24, 25.94], [-2.34, 5.38, 25.28], [-10.1, 5.74, 26.07]], "relaxed_positions_A": [[-2.26, 5.51, 6.8], [-2.73, 3.63, 7.57], [-2.46, 7.28, 7.73], [-3.71, 1.67, 7.69], [-4.51, 4.38, 7.83], [-1.23, 1.58, 7.67], [-3.84, 6.84, 9.19], [-1.92, 4.06, 9.27], [-1.27, 6.77, 9.36], [-5.07, 1.34, 9.31], [-5.08, 5.06, 9.63], [-4.42, 3.09, 10.15], [-1.87, 1.62, 10.52], [-2.57, 6.98, 11.1], [-2.55, 3.38, 11.23], [-3.81, 5.25, 11.34], [-4.38, 0.7, 11.41], [-1.27, 5.1, 11.46], [-3.81, 3.08, 12.87], [-1.83, 0.18, 12.9], [-1.27, 2.94, 13.0], [-5.08, 4.8, 13.13], [-5.08, 1.26, 13.25], [-4.38, 6.6, 13.76], [-1.83, 5.1, 14.22], [-2.53, 3.13, 14.73], [-2.53, 6.9, 14.85], [-3.81, 1.45, 14.98], [-4.38, 4.2, 15.07], [-1.27, 1.31, 15.11], [-3.81, 6.58, 16.52], [-1.83, 3.69, 16.56], [-1.27, 6.45, 16.65], [-5.08, 0.99, 16.78], [-5.08, 4.77, 16.9], [-4.38, 2.8, 17.42], [-1.83, 1.3, 17.87], [-2.53, 6.64, 18.38], [-2.53, 3.1, 18.5], [-3.81, 4.95, 18.63], [-4.38, 0.4, 18.73], [-1.27, 4.82, 18.76], [-3.82, 2.82, 20.2], [-1.85, 7.22, 20.21], [-1.3, 2.62, 20.31], [-5.04, 4.49, 20.46], [-5.04, 1.02, 20.54], [-4.43, 6.33, 21.14], [-1.98, 4.8, 21.41], [-2.42, 2.94, 22.22], [-2.53, 6.67, 22.18], [-3.79, 1.24, 22.27], [-4.39, 3.89, 22.54], [-1.22, 1.05, 22.5], [-3.46, 6.75, 24.04], [-1.73, 3.6, 24.0], [-1.18, 6.05, 23.64], [-5.0, 0.68, 23.95], [-5.8, 4.23, 23.93], [-5.05, 2.39, 25.03], [-7.35, 5.51, 6.8], [-7.82, 3.63, 7.57], [-7.55, 7.28, 7.73], [-8.8, 1.67, 7.69], [-9.6, 4.38, 7.83], [-6.32, 1.58, 7.67], [-8.93, 6.84, 9.19], [-7.01, 4.06, 9.27], [-6.35, 6.77, 9.36], [-10.15, 1.34, 9.31], [-10.16, 5.06, 9.63], [-9.51, 3.09, 10.15], [-6.96, 1.62, 10.52], [-7.65, 6.98, 11.1], [-7.64, 3.38, 11.23], [-8.9, 5.25, 11.34], [-9.47, 0.7, 11.41], [-6.36, 5.1, 11.46], [-8.9, 3.08, 12.87], [-6.92, 0.18, 12.9], [-6.36, 2.94, 13.0], [-10.16, 4.8, 13.13], [-10.16, 1.26, 13.25], [-9.46, 6.6, 13.76], [-6.92, 5.1, 14.22], [-7.62, 3.13, 14.73], [-7.62, 6.9, 14.85], [-8.9, 1.45, 14.98], [-9.46, 4.2, 15.07], [-6.36, 1.31, 15.11], [-8.9, 6.58, 16.52], [-6.92, 3.69, 16.56], [-6.36, 6.45, 16.65], [-10.16, 0.99, 16.78], [-10.16, 4.77, 16.9], [-9.46, 2.8, 17.42], [-6.92, 1.3, 17.87], [-7.62, 6.64, 18.38], [-7.62, 3.1, 18.5], [-8.9, 4.95, 18.63], [-9.46, 0.4, 18.73], [-6.36, 4.82, 18.76], [-8.92, 2.75, 20.14], [-6.88, 7.19, 20.2], [-6.36, 2.66, 20.25], [-0.07, 4.51, 20.43], [-0.04, 0.94, 20.54], [-9.47, 6.25, 21.01], [-6.81, 4.66, 21.72], [-7.75, 2.74, 21.9], [-7.52, 6.61, 22.15], [-8.88, 1.02, 22.28], [-9.7, 3.67, 22.3], [-6.34, 1.19, 22.42], [-8.72, 6.0, 23.61], [-7.65, 3.35, 23.88], [-6.12, 6.28, 23.67], [-10.02, 0.19, 23.96], [-9.77, 3.89, 24.29], [-10.01, 1.92, 25.13], [-10.08, 5.25, 45.08], [-2.13, 5.22, 44.42], [-4.66, 5.22, 44.61], [-8.73, 5.22, 43.11], [-0.88, 1.55, 42.68], [-4.96, 3.53, 42.76], [-4.96, 6.9, 42.75], [-2.33, 7.02, 42.77], [-7.36, 7.19, 42.84], [-2.33, 3.41, 42.78], [-7.36, 3.25, 42.84], [-4.73, 5.21, 40.98], [-4.8, 1.56, 41.13], [-7.33, 1.56, 40.97], [-2.18, 5.21, 40.84], [-9.87, 5.21, 40.77], [-9.85, 1.56, 40.69], [-3.59, 1.55, 38.95], [-6.0, 5.22, 38.95], [-9.88, 7.04, 38.95], [-9.88, 3.39, 38.95], [-7.35, 3.25, 38.95], [-2.25, 3.52, 38.95], [-7.36, 7.18, 38.95], [-2.24, 6.89, 38.95], [-9.87, 1.56, 37.16], [-9.9, 5.22, 37.15], [-2.25, 5.21, 37.0], [-7.34, 1.56, 37.0], [-4.81, 1.56, 36.85], [-4.78, 5.21, 36.85], [-8.68, 5.21, 35.06], [-0.91, 1.56, 35.06], [-4.8, 3.39, 35.06], [-4.8, 7.04, 35.06], [-2.26, 6.91, 35.06], [-7.33, 7.18, 35.06], [-2.27, 3.53, 35.06], [-7.32, 3.24, 35.06], [-4.78, 5.21, 33.27], [-4.81, 1.56, 33.26], [-7.34, 1.56, 33.11], [-2.25, 5.21, 33.11], [-9.9, 5.22, 32.96], [-9.87, 1.56, 32.96], [-3.57, 1.57, 31.19], [-6.06, 5.24, 31.24], [-9.89, 7.06, 31.16], [-9.89, 3.38, 31.18], [-7.37, 3.25, 31.18], [-2.23, 3.54, 31.15], [-7.36, 7.23, 31.07], [-2.26, 6.88, 31.14], [-9.93, 1.56, 29.3], [-9.89, 5.21, 29.45], [-2.21, 5.18, 29.17], [-7.43, 1.71, 29.09], [-4.87, 1.64, 29.15], [-4.75, 4.93, 29.24], [-8.28, 5.49, 27.68], [-0.71, 1.68, 26.98], [-4.86, 3.08, 27.06], [-4.89, 6.87, 27.85], [-2.49, 7.15, 27.24], [-7.12, 0.17, 27.02], [-2.31, 3.52, 27.2], [-7.38, 3.37, 27.22], [-4.82, 5.25, 25.94], [-2.34, 5.37, 25.28], [-10.08, 5.72, 26.06]], "largest_force_eV_per_A": 0.011}, "notes_on_the_results": {"warnings": ["MgSc₂S₄'s bare levels, and so the dipole, are those of its partly filled plane, and may be far from a real surface's. So may the line-up, where the crystals hardly bond.", "Alone, the slab of MgSc₂S₄ has rearranged, moving an atom of S by 1.5 Å. Its bare levels are that slab's, and the work is measured against it."]}, "run_times": ["structure search with the learned potential PET-MAD and D3 (190 atoms): 437 s on 16 vCPUs (AMD EPYC).", "r²SCAN+rVV10 potentials and edges of a bulk crystal in our DFT code, 2 runs (12 to 14 atoms): 8 to 10 s each on 16 vCPUs (AMD EPYC, Intel Xeon).", "HSE06 band edges of a bulk crystal in our DFT code, 2 runs (12 to 14 atoms): 8 to 12 s each on 16 vCPUs (AMD EPYC).", "r²SCAN+rVV10 relaxation of a slab in our DFT code, 5 runs (70 to 190 atoms): 49 to 580 s each on 16 vCPUs (AMD EPYC, Intel Xeon).", "r²SCAN+rVV10 single point of a slab in our DFT code, 5 runs (70 to 190 atoms): 48 to 265 s each on 16 vCPUs (AMD EPYC, Intel Xeon)."]}